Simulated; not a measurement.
{"material": "P4₂/mnm TiO₂(100) on Fm-3m MgO(100)", "family": "junctions of semiconductors and insulators", "design": {"substrate": "MgO", "film": "TiO2", "fit": 1}, "method": "One abrupt interface between two stoichiometric slabs in vacuum, at 0 K, with the film strained to the substrate. Indices are on the axes of each space group's standard setting. Each crystal was relaxed beforehand in r²SCAN+rVV10 in VASP. The learned potential PET-MAD ranked its faces and endings, and with D3 chose the arrangement, and but for magnetic metals and some other magnets set the film's thinning and inner displacements and each slab's far face, which DFT holds as they are. r²SCAN+rVV10 in our DFT code (PAW, 480 eV, dipole correction) relaxed up to 6 Å on each side of the interface, and the same atoms of each slab alone, for up to three pairs of endings. The values are those of the pair with the highest work of separation less the cost of its two cuts, which is the potential's less what the bare slabs gain in DFT. Band edges are those of the unstrained bulk crystals in HSE06, plus any spin–orbit shift from r²SCAN in VASP, lined up by the atoms' potentials in each slab's middle, and followed to the interface along any field there.", "check_against_measurements": {"summary": "The valence offsets were compared with published measurements on 103 pairs, whatever face was measured, and the conduction offsets on 40, many of them derived from measured gaps. They were 0.91 and 0.93 eV off (root mean square). Half of the valence offsets were within 0.38 eV, but 19 missed by over 1 eV, and the worst by 3.9 eV. Sorted afterwards, those with a face that is said to be made neutral by a partly filled plane, or with a warning of a field, did no better than predicting no change, and those with a gap of over 6 eV were about 1.2 eV off. The work and the dipole are unchecked. About a fifth of the library was added after this comparison: most of its magnets, ordered alloys and semimetals, every crystal of over 24 atoms, and those with Pr, Nd or a noble gas.", "properties": {"valence offset": {"bar": "missed, with a mean error in a change of 0.92 eV, against a bar of 0.35 and 1.76 for predicting no change", "least_change_taken_as_resolved": "0.95 eV"}, "conduction offset": {"bar": "missed, with a mean error in a change of 0.70 eV, against a bar of 0.35 and 1.42 for predicting no change", "least_change_taken_as_resolved": "0.95 eV"}}}, "known_limit": "Our DFT code often warns that a k-mesh, which is shifted off Γ, lacks the crystal's symmetry. For 107 bulk crystals with that warning, the HSE06 gaps were within 0.1 eV of VASP's. Its effect on the slabs is untested.", "warnings": ["Nothing tests how far the two crystals would react in time, or whether this interface could be grown. Other faces, endings or oxygen contents can give very different values."], "substrate": {"formula": "MgO", "space_group": "Fm-3m", "lattice_lengths_A": [4.185, 4.185, 4.185], "face": "(100)", "cells_in_the_ending": 1, "outer_planes_before_relaxing": "MgO, MgO at 2.1 Å", "on_the_relaxed_bare_face": "each element's outermost atom lies at a depth of 0.0 Å for O and 0.0 Å for Mg", "hse06_gap_eV": 6.69, "r2scan_rvv10_gap_without_spin_orbit_coupling_eV": 5.78, "spin_orbit_coupling_included": false, "bare_ionisation_energy_eV": 6.3, "bare_electron_affinity_eV": -0.39}, "film": {"formula": "TiO2", "space_group": "P4_2/mnm", "lattice_lengths_A": [4.587, 4.587, 2.957], "face": "(100)", "cells_in_the_ending": 1, "outer_planes_before_relaxing": "O, Ti at 0.9 Å, O at 1.8 Å, O at 2.3 Å", "on_the_relaxed_bare_face": "each element's outermost atom lies at a depth of 0.0 Å for O and 1.0 Å for Ti", "note": "The lattice lengths are the unstrained crystal's, and the bare levels the strained film's.", "hse06_gap_eV": 3.37, "r2scan_rvv10_gap_without_spin_orbit_coupling_eV": 2.21, "spin_orbit_coupling_included": false, "bare_ionisation_energy_eV": 8.31, "bare_electron_affinity_eV": 4.93}, "fit": "2 cells of TiO₂(100) on 3 of MgO(100), with [001] along [011], in 26.3 Å² and 102 atoms; the film is strained by +0.1% and −3.2% in the plane and +2.0% along its normal", "values": {"valence_offset_eV": 0.36, "conduction_offset_eV": -2.96, "work_of_separation_J_per_m2": 0.91, "shortest_distance_across_A": 2.0, "interface_dipole_eV": 2.37, "alignment": "straddling (type I), with the lower conduction edge in TiO₂ and the higher valence edge in TiO₂"}, "standard_errors": {}, "definitions": {"valence_offset_eV": "The film's valence edge less the substrate's.", "conduction_offset_eV": "The film's conduction edge less the substrate's.", "work_of_separation_J_per_m2": "The energy to part the interface into two relaxed slabs, with the film still strained.", "shortest_distance_across_A": "The shortest distance between an atom of the substrate and one of the film.", "interface_dipole_eV": "How far joining raises the film's levels against the substrate's, from where a common vacuum level puts them."}, "search": ["the learned potential PET-MAD, with D3's dispersion, relaxed 32 placings, and has a work of separation of 1.31 J/m² for this one", "MgO ends, before relaxing and in one cell of its face, in MgO, MgO at 2.1 Å", "TiO₂ ends, before relaxing and in one cell of its face, in O, Ti at 0.9 Å, O at 1.8 Å, O at 2.3 Å"], "other_endings": [], "bonding": "shortest distance across 2.00 Å (O–Mg, the film's atom first); contacts within 1.17 times their covalent radii and 0.7 Å of both atoms' shortest: O–Mg 7.6 per nm² at 2.00–2.03 Å, Ti–O 3.8 per nm² at 2.11 Å", "structure": {"cell_A": [[2.959, 0.0, 0.0], [0.0, 8.877, 0.0], [0.0, 0.0, 50.4]], "symbols": "Mg O Mg O Mg O Mg O Mg O Mg O Mg O Mg O Mg O Mg O Mg O Mg O Mg O Mg O Mg O Mg O Mg O Mg O Mg O Mg O Mg O Mg O Mg O Mg O Mg O Mg O Mg O O Ti O O Ti O O Ti O O Ti O O Ti O O Ti O O Ti O O Ti O O Ti O O Ti O O Ti O O Ti O O Ti O O Ti O O Ti O O Ti O", "substrate_atoms": 54, "positions_from_the_learned_potential_A": [[2.96, 8.88, 6.65], [1.48, 1.48, 6.63], [1.48, 1.48, 8.74], [2.96, 8.88, 8.75], [2.96, 2.96, 10.83], [1.48, 1.48, 10.85], [1.48, 1.48, 12.93], [0.0, 2.96, 12.93], [0.0, 0.0, 15.02], [1.48, 1.48, 15.02], [1.48, 1.48, 17.12], [2.96, 0.0, 17.12], [0.0, 0.0, 19.25], [1.48, 1.47, 19.18], [1.48, 1.48, 21.38], [0.0, 8.88, 21.31], [0.0, 0.0, 23.56], [1.48, 1.49, 23.45], [2.96, 2.96, 6.65], [1.48, 4.44, 6.63], [1.48, 4.44, 8.74], [2.96, 2.96, 8.75], [2.96, 5.92, 10.83], [1.48, 4.44, 10.85], [1.48, 4.44, 12.93], [0.0, 5.92, 12.93], [0.0, 2.96, 15.02], [1.48, 4.44, 15.02], [1.48, 4.44, 17.12], [2.96, 2.96, 17.12], [0.0, 2.94, 19.24], [1.48, 4.44, 19.17], [1.48, 4.43, 21.29], [0.0, 2.95, 21.27], [0.0, 3.0, 23.45], [1.48, 4.47, 23.28], [2.96, 5.92, 6.65], [1.48, 7.4, 6.63], [1.48, 7.4, 8.74], [2.96, 5.92, 8.75], [2.96, 8.88, 10.83], [1.48, 7.4, 10.85], [1.48, 7.4, 12.93], [0.0, 8.88, 12.93], [0.0, 5.92, 15.02], [1.48, 7.4, 15.02], [1.48, 7.4, 17.12], [2.96, 5.92, 17.12], [0.0, 5.93, 19.23], [1.48, 7.41, 19.18], [1.48, 7.41, 21.35], [0.0, 5.94, 21.25], [0.0, 5.88, 23.34], [1.48, 7.34, 23.43], [1.48, 5.99, 43.77], [2.96, 5.46, 42.81], [1.48, 4.26, 42.04], [0.0, 6.58, 41.38], [1.47, 7.63, 40.53], [0.0, 4.02, 39.65], [1.48, 6.23, 39.06], [0.0, 5.37, 38.17], [1.48, 4.5, 37.27], [0.0, 6.71, 36.74], [1.48, 7.59, 35.83], [0.0, 4.03, 34.93], [1.48, 6.26, 34.4], [0.0, 5.37, 33.49], [1.48, 4.5, 32.59], [0.0, 6.71, 32.05], [1.48, 7.59, 31.15], [0.0, 4.02, 30.19], [1.48, 6.25, 29.57], [2.96, 5.4, 28.74], [1.48, 4.35, 27.85], [0.0, 6.5, 27.14], [1.48, 7.74, 26.51], [0.0, 3.54, 25.49], [1.48, 1.55, 43.77], [2.96, 1.02, 42.81], [1.48, 8.7, 42.04], [0.0, 2.14, 41.38], [1.47, 3.19, 40.53], [0.0, 8.46, 39.65], [1.48, 1.79, 39.06], [0.0, 0.94, 38.17], [1.48, 0.06, 37.27], [0.0, 2.27, 36.74], [1.48, 3.16, 35.83], [0.0, 8.47, 34.93], [1.48, 1.82, 34.4], [0.0, 0.94, 33.49], [1.48, 0.06, 32.59], [0.0, 2.27, 32.05], [1.48, 3.16, 31.15], [0.0, 8.44, 30.26], [1.48, 1.78, 29.7], [0.0, 0.93, 28.87], [1.48, 8.76, 28.01], [0.0, 2.0, 27.34], [1.48, 3.1, 26.54], [0.0, 8.49, 25.64]], "relaxed_positions_A": [[2.96, 8.88, 6.65], [1.48, 1.48, 6.63], [1.48, 1.48, 8.74], [2.96, 8.88, 8.75], [2.96, 2.96, 10.83], [1.48, 1.48, 10.85], [1.48, 1.48, 12.93], [0.0, 2.96, 12.93], [0.0, 0.0, 15.02], [1.48, 1.48, 15.02], [1.48, 1.48, 17.12], [2.96, 0.0, 17.12], [0.0, 0.0, 19.22], [1.48, 1.46, 19.23], [1.48, 1.48, 21.37], [0.0, 8.82, 21.42], [0.0, 0.12, 23.6], [1.48, 1.51, 23.42], [2.96, 2.96, 6.65], [1.48, 4.44, 6.63], [1.48, 4.44, 8.74], [2.96, 2.96, 8.75], [2.96, 5.92, 10.83], [1.48, 4.44, 10.85], [1.48, 4.44, 12.93], [0.0, 5.92, 12.93], [0.0, 2.96, 15.02], [1.48, 4.44, 15.02], [1.48, 4.44, 17.12], [2.96, 2.96, 17.12], [0.0, 2.95, 19.23], [1.48, 4.45, 19.21], [1.48, 4.45, 21.3], [0.0, 2.94, 21.27], [0.0, 3.01, 23.39], [1.48, 4.47, 23.25], [2.96, 5.92, 6.65], [1.48, 7.4, 6.63], [1.48, 7.4, 8.74], [2.96, 5.92, 8.75], [2.96, 8.88, 10.83], [1.48, 7.4, 10.85], [1.48, 7.4, 12.93], [0.0, 8.88, 12.93], [0.0, 5.92, 15.02], [1.48, 7.4, 15.02], [1.48, 7.4, 17.12], [2.96, 5.92, 17.12], [0.0, 5.92, 19.21], [1.48, 7.41, 19.21], [1.48, 7.39, 21.29], [0.0, 5.98, 21.33], [0.0, 5.79, 23.52], [1.48, 7.25, 23.98], [1.48, 5.93, 43.48], [2.96, 5.39, 42.53], [1.48, 4.2, 41.76], [0.0, 6.52, 41.09], [1.47, 7.56, 40.25], [0.0, 3.95, 39.37], [1.48, 6.17, 38.78], [0.0, 5.31, 37.89], [1.48, 4.43, 36.99], [0.0, 6.65, 36.45], [1.48, 7.53, 35.55], [0.0, 3.97, 34.65], [1.48, 6.19, 34.11], [0.0, 5.31, 33.21], [1.48, 4.43, 32.31], [0.0, 6.65, 31.77], [1.48, 7.53, 30.87], [0.0, 4.03, 29.95], [1.48, 6.26, 29.3], [2.96, 5.41, 28.45], [1.48, 4.37, 27.63], [0.0, 6.49, 26.81], [1.48, 7.7, 26.05], [0.0, 3.57, 25.34], [1.48, 1.49, 43.48], [2.96, 0.95, 42.53], [1.48, 8.64, 41.76], [0.0, 2.08, 41.09], [1.47, 3.12, 40.25], [0.0, 8.39, 39.37], [1.48, 1.73, 38.78], [0.0, 0.87, 37.89], [1.48, -0.01, 36.99], [0.0, 2.21, 36.45], [1.48, 3.09, 35.55], [0.0, 8.41, 34.65], [1.48, 1.76, 34.11], [0.0, 0.87, 33.21], [1.48, -0.01, 32.31], [0.0, 2.21, 31.77], [1.48, 3.09, 30.87], [0.0, 8.4, 30.05], [1.48, 1.73, 29.47], [-0.0, 0.8, 28.57], [1.48, 8.7, 27.77], [0.0, 2.04, 27.16], [1.48, 3.07, 26.38], [0.0, 8.73, 25.58]], "largest_force_eV_per_A": 0.055}, "run_times": ["structure search with the learned potential PET-MAD and D3 (102 atoms): 107 s on 16 vCPUs (AMD EPYC).", "r²SCAN+rVV10 potentials and edges of a bulk crystal in our DFT code, 2 runs (2 to 6 atoms): 4 to 6 s each on 16 vCPUs (AMD EPYC, Intel Xeon).", "HSE06 band edges of a bulk crystal in our DFT code, 2 runs (2 to 6 atoms): 4 to 6 s each on 16 vCPUs (AMD EPYC).", "r²SCAN+rVV10 relaxation of a slab in our DFT code, 3 runs (48 to 102 atoms): 28 to 526 s each on 16 vCPUs (AMD EPYC, Intel Xeon).", "r²SCAN+rVV10 single point of a slab in our DFT code, 3 runs (48 to 102 atoms): 14 to 191 s each on 16 vCPUs (AMD EPYC, Intel Xeon)."]}